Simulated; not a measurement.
{"formula": "Ga2GeO4F2", "space_group": "Pnma", "property": "Bader charges", "method": {"name": "r²SCAN, with Bader's analysis of the density", "program": "our DFT code", "known_error": "In our tests on over 100 crystals, our DFT code's and VASP's mean charges of an element differed by 0.01 e in the median, and by about 0.3 e at most, in perchlorates, where our DFT code's match a calculation with all the electrons."}, "notes": ["A Bader charge is not an oxidation state: in a salt it's usually smaller, and in an alloy it also counts how the atoms share the space.", "Our own script averages the atoms' charges, and gives any maximum of the density on a bond between two like atoms of a non-metal or metalloid to those atoms.", "The remaining notes are on the crystal's structure and ground state.", "The gap in r²SCAN is typically 20 to 30% too narrow, by our tests."], "structure": {"cell": {"a": 9.227, "b": 8.778, "c": 4.855}, "sites": [["Ga", "8d", 0.1292, 0.0833, 0.0976], ["Ge", "4c", 0.4383, 0.25, 0.898], ["O", "4c", 0.0289, 0.25, 0.2835], ["O", "4c", 0.2493, 0.25, 0.9553], ["O", "8d", 0.0084, 0.5866, 0.2131], ["F", "8d", 0.25, 0.5611, 0.9136]], "relaxed_in": "r²SCAN", "starting_structure": "a guess, made by putting other elements into another crystal's structure, and relaxing or resizing it with learned potentials"}, "values": {"mean_charges_e": {"Ga": 2.12, "Ge": 2.52, "O": -1.3, "F": -0.78}, "mean_basin_volumes_Å3": {"Ga": 6.6, "Ge": 7.8, "O": 13.0, "F": 12.6}}, "ground_state": {"method": "r²SCAN", "program": "our DFT code", "energy_above_hull_meV_per_atom": 0, "magnetic_order": "none"}, "run_times": {"this_property": ["Our DFT code, r²SCAN single point with Bader charges (36 atoms, 108 k-points): 19 s on 16 vCPUs (AMD EPYC)."]}}